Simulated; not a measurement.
{"formula": "Ca3Ir(CN)3", "space_group": "P6_3/m", "property": "infrared spectrum", "method": {"name": "r²SCAN, from the harmonic vibrations at Γ and the Born charges", "program": "dft", "known_error": "In our tests of r²SCAN on 200 measured infrared and Raman lines of 41 crystals, half of the frequencies were within 1.6% and nine in ten within 7%, soft ones worst, but no intensity was compared with a measurement."}, "notes": ["By symmetry, the optical modes are 6Ag + 3E1g + 7E2g, seen in Raman spectra alone; 3Au + 6E1u, seen in infrared spectra alone; and 4Bg + 6Bu + 3E2u, seen in neither.", "Only a few kinds of bond are examined in naming a mode's motion, so it may also stretch others.", "The lines are at their harmonic, transverse frequencies. Stability away from Γ wasn't calculated. Intensities are areas, averaged over directions and for a mole of the formula as it's written. A relative one has the largest as 100, and is null where symmetry forbids the line. Brackets give the direction of the field that is absorbed. Only the main shares of the kinetic energy are given.", "The values leave out spin–orbit coupling."], "values": {"infrared_active_lines": 9, "strongest_line_cm-1": 1751, "its_intensity_km_per_mol": 7342, "total_intensity_km_per_mol": 11067, "highest_polar_longitudinal_frequency_cm-1": 1808, "lines": [{"frequency_cm-1": 56, "symmetry": "E2g", "relative_intensity": null, "raman_active": true, "kinetic_energy": "Ir 66%, N 16%"}, {"frequency_cm-1": 72, "symmetry": "Bg", "relative_intensity": null, "raman_active": false, "kinetic_energy": "Ir 95%"}, {"frequency_cm-1": 93, "symmetry": "Bu", "relative_intensity": null, "raman_active": false, "kinetic_energy": "Ca 86%"}, {"frequency_cm-1": 107, "symmetry": "E1g", "relative_intensity": null, "raman_active": true, "kinetic_energy": "Ca 61%, N 24%"}, {"frequency_cm-1": 109, "symmetry": "Ag", "relative_intensity": null, "raman_active": true, "kinetic_energy": "Ca 62%, N 34%"}, {"frequency_cm-1": 110, "symmetry": "E2g", "relative_intensity": null, "raman_active": true, "kinetic_energy": "Ca 88%"}, {"frequency_cm-1": 110, "symmetry": "Au (∥ c)", "relative_intensity": 1, "raman_active": false, "kinetic_energy": "Ir 48%, Ca 29%, N 21%"}, {"frequency_cm-1": 111, "symmetry": "E1u (⊥ c)", "relative_intensity": 0, "raman_active": false, "kinetic_energy": "Ca 77%, Ir 17%"}, {"frequency_cm-1": 137, "symmetry": "Ag", "relative_intensity": null, "raman_active": true, "kinetic_energy": "Ca 89%"}, {"frequency_cm-1": 151, "symmetry": "E2u", "relative_intensity": null, "raman_active": false, "kinetic_energy": "Ca 76%"}, {"frequency_cm-1": 167, "symmetry": "E1u (⊥ c)", "relative_intensity": 5, "raman_active": false, "kinetic_energy": "Ca 52%, N 31%"}, {"frequency_cm-1": 182, "symmetry": "Bg", "relative_intensity": null, "raman_active": false, "kinetic_energy": "Ca 82%"}, {"frequency_cm-1": 183, "symmetry": "Bu", "relative_intensity": null, "raman_active": false, "kinetic_energy": "Ca 53%, N 32%, C 15%"}, {"frequency_cm-1": 187, "symmetry": "E2g", "relative_intensity": null, "raman_active": true, "kinetic_energy": "Ca 60%, N 31%"}, {"frequency_cm-1": 233, "symmetry": "E2g", "relative_intensity": null, "raman_active": true, "kinetic_energy": "N 42%, Ca 36%"}, {"frequency_cm-1": 241, "symmetry": "Bu", "relative_intensity": null, "raman_active": false, "kinetic_energy": "Ca 57%, N 38%"}, {"frequency_cm-1": 242, "symmetry": "E1u (⊥ c)", "relative_intensity": 18, "raman_active": false, "kinetic_energy": "N 50%, Ca 35%"}, {"frequency_cm-1": 250, "symmetry": "Au (∥ c)", "relative_intensity": 12, "raman_active": false, "kinetic_energy": "N 61%, Ca 37%"}, {"frequency_cm-1": 264, "symmetry": "E1g", "relative_intensity": null, "raman_active": true, "kinetic_energy": "N 64%, Ca 34%"}, {"frequency_cm-1": 264, "symmetry": "Ag", "relative_intensity": null, "raman_active": true, "kinetic_energy": "Ca 44%, N 39%, C 17%"}, {"frequency_cm-1": 277, "symmetry": "E2u", "relative_intensity": null, "raman_active": false, "kinetic_energy": "N 77%, Ca 19%", "motion": "shifts CN groups"}, {"frequency_cm-1": 285, "symmetry": "Bg", "relative_intensity": null, "raman_active": false, "kinetic_energy": "N 84%", "motion": "shifts CN groups"}, {"frequency_cm-1": 408, "symmetry": "Bu", "relative_intensity": null, "raman_active": false, "kinetic_energy": "C 79%, N 18%", "motion": "turns CN groups"}, {"frequency_cm-1": 421, "symmetry": "Ag", "relative_intensity": null, "raman_active": true, "kinetic_energy": "C 72%, N 25%", "motion": "turns CN groups"}, {"frequency_cm-1": 503, "symmetry": "E1u (⊥ c)", "relative_intensity": 5, "raman_active": false, "kinetic_energy": "C 79%", "motion": "turns CN groups"}, {"frequency_cm-1": 514, "symmetry": "E2g", "relative_intensity": null, "raman_active": true, "kinetic_energy": "C 77%, N 15%", "motion": "turns CN groups"}, {"frequency_cm-1": 546, "symmetry": "E2u", "relative_intensity": null, "raman_active": false, "kinetic_energy": "C 84%", "motion": "turns CN groups"}, {"frequency_cm-1": 551, "symmetry": "E1g", "relative_intensity": null, "raman_active": true, "kinetic_energy": "C 83%", "motion": "turns CN groups"}, {"frequency_cm-1": 586, "symmetry": "E1u (⊥ c)", "relative_intensity": 6, "raman_active": false, "kinetic_energy": "N 50%, C 40%", "motion": "shifts CN groups"}, {"frequency_cm-1": 586, "symmetry": "E2g", "relative_intensity": null, "raman_active": true, "kinetic_energy": "N 52%, C 37%", "motion": "shifts CN groups"}, {"frequency_cm-1": 595, "symmetry": "Au (∥ c)", "relative_intensity": 2, "raman_active": false, "kinetic_energy": "C 88%", "motion": "turns CN groups"}, {"frequency_cm-1": 600, "symmetry": "Ag", "relative_intensity": null, "raman_active": true, "kinetic_energy": "N 58%, C 41%", "motion": "shifts CN groups"}, {"frequency_cm-1": 601, "symmetry": "Bu", "relative_intensity": null, "raman_active": false, "kinetic_energy": "N 58%, C 40%", "motion": "shifts CN groups"}, {"frequency_cm-1": 602, "symmetry": "Bg", "relative_intensity": null, "raman_active": false, "kinetic_energy": "C 85%", "motion": "turns CN groups"}, {"frequency_cm-1": 1704, "symmetry": "E2g", "relative_intensity": null, "raman_active": true, "kinetic_energy": "C 59%, N 41%", "motion": "stretches C–N"}, {"frequency_cm-1": 1751, "symmetry": "E1u (⊥ c)", "relative_intensity": 100, "raman_active": false, "kinetic_energy": "C 59%, N 41%", "motion": "stretches C–N"}, {"frequency_cm-1": 1803, "symmetry": "Ag", "relative_intensity": null, "raman_active": true, "kinetic_energy": "C 60%, N 40%", "motion": "stretches C–N"}, {"frequency_cm-1": 1814, "symmetry": "Bu", "relative_intensity": null, "raman_active": false, "kinetic_energy": "C 60%, N 40%", "motion": "stretches C–N"}]}, "structure": {"cell": {"a": 8.564, "c": 5.067}, "sites": [["Ca", "6h", 0.3566, 0.0626, 0.25], ["Ir", "2c", "1/3", "2/3", 0.25], ["C", "6h", 0.1353, 0.7044, 0.25], ["N", "6h", 0.0185, 0.748, 0.25]], "relaxed_in": "r²SCAN", "starting_structure": "a guess, made by putting other elements into a known structure and scaling its cell"}, "ground_state": {"method": "r²SCAN", "program": "dft", "energy_above_hull_meV_per_atom": 13, "magnetic_order": "none"}, "notes_on_the_results": {"notes": ["The Born charges, as means over directions and each element's atoms, are 2.35 for Ca, −3.90 for Ir, 1.65 for C and −2.70 for N. A line's dipole needn't follow from the mean Born charges, since their principal values run from 1.08 to 3.57 for Ca, from 0.60 to 3.59 for C and from −4.80 to −1.57 for N.", "The remaining notes are on the crystal's structure and ground state.", "At its size, the gap in r²SCAN is typically 20 to 40% too narrow, by our tests, and can be under half the real one."]}, "run_times": {"this_property": ["r²SCAN DFPT Γ-point phonons, permittivity and Born charges with their ground state (20 atoms, 96 k-points, further k-points of its own for the field's response): 54 s on 16 vCPUs (Intel Xeon)."]}}